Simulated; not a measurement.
{"formula": "Ba5SbP2", "space_group": "I4/mcm", "property": "orbital make-up of the electronic states", "method": {"name": "r²SCAN+rVV10, with Löwdin's projections of the states", "program": "our DFT code", "known_error": "In our tests on 61 crystals, our DFT code and VASP agreed within 0.05 eV on a centre and 1 point on a share nine times in ten, but another choice of orbitals often changes a share by 10 to 60% of itself, and typically moves a centre by 0.1 eV, or by 0.3 for an early metal's d and 0.7 for a metal's p."}, "notes": ["Our DFT code projects the states on free atoms' orbitals, made orthogonal by Löwdin's method, and our own script averages over energy, so counts and shares are approximate.", "A shell's centre is the mean energy of the middle 80% of its filled states, over all its element's atoms, and its marks are the means around their 10% and 90% points. Its count includes its share of the bonds, so a formally empty shell has one too.", "Energies are from the Fermi level, and states are counted down to −17 eV. A shell may have gaps between its marks, so its centre is a mean and needn't be a level. Weight in a distant band can pull a mark far out, and the centre too.", "Densities of states are of both spins, and are converged to about 5%, except beside narrow peaks and in dips. Those at the Fermi level are averaged over about 0.1 eV, so beside a steep edge they take in its tail.", "The rest of the states lies in shells that aren't named, such as most elements' outer s, or in no orbital, as between the atoms. Most metals' empty p shells aren't projected on, so their neighbours' counts and shares take in part of that weight.", "The empty d shell of Ba is projected on for the shares, and not for the counts.", "The d shell of Ba is wide enough to take in part of the neighbours' states, so its weight at the Fermi level can be too high.", "These states are calculated without spin–orbit coupling, which would split Ba 5p and Sb 5p."], "caution": "The crystal's structure or ground state is in some doubt; see the notes after the results.", "structure": {"cell": {"a": 8.871, "c": 15.254}, "sites": [["Ba", "4c", 0, 0, 0], ["Ba", "16l", 0.1521, 0.6521, 0.1328], ["Sb", "4a", 0, 0, 0.25], ["P", "8h", 0.3437, 0.8437, 0]], "relaxed_in": "r²SCAN+rVV10", "starting_structure": "a guess, made by putting other elements into another crystal's structure, and relaxing or resizing it with learned potentials"}, "values": {"filled_shells": {"Ba 5p": {"electrons_per_atom": 6.0, "centre_eV": -14.38, "lower_mark_eV": -14.9, "upper_mark_eV": -14.1}, "Sb 5s": {"electrons_per_atom": 1.8, "centre_eV": -8.82, "lower_mark_eV": -8.9, "upper_mark_eV": -8.8}, "Sb 5p": {"electrons_per_atom": 4.9, "centre_eV": -2.01, "lower_mark_eV": -2.8, "upper_mark_eV": -1.6}, "P 3p": {"electrons_per_atom": 5.0, "centre_eV": -2.16, "lower_mark_eV": -2.9, "upper_mark_eV": -1.5}}, "states_at_the_fermi_level_per_eV_per_atom": 0.09, "mean_states_per_eV_per_atom_in_ranges_from_the_fermi_level": {"−1.5 to 0 eV": 0.15, "−0.3 to 0 eV": 0.2, "0 to 0.3 eV": 0.15, "0 to 1.5 eV": 0.89}, "shares_at_the_fermi_level_percent": {"Ba 5d": 61, "P 3p": 15, "Sb 5p": 3, "the rest": 22}, "states_at_the_fermi_level_per_eV_per_atom_of_its_element": {"Ba 5d": 0.088, "Sb 5s": 0.001, "Sb 5p": 0.02, "P 3p": 0.054}}, "ground_state": {"method": "r²SCAN+rVV10", "program": "our DFT code", "energy_above_hull_meV_per_atom": 0, "magnetic_order": "ferromagnetic", "kind_of_order_is_decided_in_this_method": false}, "notes_on_the_results": {"notes": ["Within 1.5 eV of the Fermi level the density of states, per eV and atom and averaged over about 0.1 eV, is highest (1.49) at +0.80 eV. Unaveraged, it is under 0.002, as in a gap or a very light band, from about −1.32 to −0.72 eV.", "The remaining notes are on the crystal's structure and ground state.", "The magnetic order is undecided, since a rougher run with opposed spins, which are slight within the atomic spheres, ended near or below parallel spins and wasn't followed up. DFT often gives a metal weak moments that the real one lacks, so this one's may not be real.", "The ground state's bands, in r²SCAN+rVV10, touch or overlap only slightly, and that functional can close a real gap."]}, "run_times": {"this_property": ["Our DFT code, r²SCAN+rVV10 single point with density of states, 2 runs (16 atoms, 5×5×5 k-mesh, 9×9×9 k-mesh for the density of states, spin-polarised): 1.9 to 2.0 min each on 16 vCPUs (AMD EPYC).", "Of these, the runs added for the analysis of the shells (methods run: r²SCAN+rVV10) used 32 vCPU-minutes.", "Of these, the runs added for the analysis of the Fermi level (methods run: r²SCAN+rVV10) used 30 vCPU-minutes.", "A calculation may also rest on runs that weren't added for it."]}}